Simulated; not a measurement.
{"film": "amorphous Sn–Zn oxide (Sn:Zn = 1:1)", "defect": "one H in an oxygen vacancy", "series": "Single H atoms in oxygen vacancies in amorphous Sn–Zn oxide (Sn:Zn = 1:1), from site to site", "method": "Plane-wave PAW DFT in our DFT code, at the one k-point (¼, ¼, ¼) and at the film's own fixed lattice. r²SCAN found the structures, with the middle of a smooth cutoff at 330 eV in the searches and then at 540 eV. HSE06, DD-PBE0 and HISS are single points at those structures, at 510 eV. DD-PBE0 has 1/ε∞ = 0.263 of exact exchange, by the film's calculated ε∞, and HISS is a double range-separated hybrid. An even number of electrons was relaxed without spin, and then tested for a lower magnetic state in r²SCAN, but in the hybrids only at saddles with a narrow gap. \"HSE06, relaxed\" is no single point, but has each structure converged again in HSE06. At each charge DFT relaxed starting structures about the site, and for a full shell that stayed there a learned potential proposed more. The lowest form at the site was taken, which needn't be the lowest in the cell. Where hops were searched, it then settled, step by step, into any lower minimum that it reaches with its electrons kept, either over less than 0.2 eV or, if that minimum is no hop away, by a way no higher than its lowest hop. Values are for the settled form unless they say otherwise. Only forms with the H on metal were searched, and a hydroxyl beside trapped electrons may lie lower, as one did by 1.1 eV in r²SCAN in a cell of amorphous SnO₂. Further electrons count as the defect's if a metal within 4.2 Å of the H has a good share of them, so their trap may be a new bond beside it. Some starts at −1 moved metals, an O or the H by 1 to 3 Å to make room for one, and how fast such a form arises is unknown. The learned potential followed up only the first round of those starts, and only where that gave a new or lower form. A hop moves an O or H by over 1.5 Å to another site, or changes what an H is bonded to. It keeps any trapped electrons at every minimum and saddle on its way, and in r²SCAN has a barrier back of at least 0.15 eV. Its barrier is r²SCAN's highest saddle over the start, with no zero-point energy or correction for images. Where it has several, those within 0.1 eV of that one were tested too, and some lower ones, as where its prefactor is large. Its rate adds the waiting time over any of them that lengthens the wait by a quarter or more in some method. An untested one may still be the slowest. A rate is along that one way, and counts no time in any minimum but the start. A hop's end may fall further. A single hop may be undone, so these aren't the activation energies of diffusion. Climbing-image nudged elastic bands (NEBs) ran towards the likeliest neighbouring minima. A saddle was sought at each hump, and any that converged was relaxed down both sides, until saddles, or NEBs with no hump, joined the two ends, or a few rounds had run. The lowest hops found are given, with each sort of end in turn. Rates are from harmonic transition-state theory with quantum modes and no thermal expansion, times Skodje and Truhlar's tunnelling factor for a parabolic barrier. A prefactor is one saddle's rate divided by exp(−barrier/kT), so it includes the zero-point energy, which the barrier leaves out. Every method's rate has r²SCAN's prefactor, in which any other mode within 15 cm⁻¹ of zero counts as 15. The modes are the whole cell's, at the lower cutoff. Structures and charges are r²SCAN's. A metal counts as bonded to O and to H within 2.6 and 2.35 Å for Sn and 2.5 and 2.25 Å for Zn. A bond to O is broken or made if it passes that by 0.15 Å on both sides. Coordinates are in Å from the O, the vacant site, the H or the middle of two H.", "film's_making": "The film is modelled by 6 cubic and periodic cells of 155 atoms, with no surface and no hydrogen of their own. They're fully oxidised (Sn at +4, Zn at +2), so no cation dopes them, and they have no carriers. A learned potential cooled each from a melt, at 30 K/ps from 1,900 to 700 K, at no pressure. Its cations began mixed at random, and cells so small can't show whether they would separate. r²SCAN relaxed the cells to zero pressure, though a cube keeps a shear stress, mostly of 1 to 2 GPa, and aged them: it put a vacancy (neutral, and +2) or a proton at each O, or a hydride beside each metal atom, relaxed, undid that and relaxed again, and kept forms that were over 0.04 eV lower with no O–O or metal–metal bond. A wider search can still find lower ones. A sputtered or ALD film isn't made so, and its structure may differ.", "known_errors": "A random sample of defects was repeated, across some tens of amorphous oxides of In or Sn with various other cations. At the same structures, 55 r²SCAN barriers differed in VASP by 0.04 eV (root mean square; 5% of their mean). Against the RPA at the same structures, 227 barriers differed by 14% of their mean in r²SCAN, 8% in HSE06, 7% in DD-PBE0 and 18% in HISS (root mean squares). On average r²SCAN's were 7% lower, and HISS's 7% higher. The following tests are of the same methods in amorphous In–Ga–Zn oxides, and not in this film. At 34 sites r²SCAN's search was repeated with twice the effort and another seed. Of their 50 lowest barriers, 37 stayed within 0.05 eV. The rest moved by a median of 24%, and three several-fold, mostly as the defect began in another form. At the full cutoff and with opposite finite differences, 12 hops' r²SCAN prefactors moved by 0.08 of a decade (root mean square; 20%), but the harmonic approximation itself wasn't tested. Converged again in cells eight times as large, in r²SCAN at the lower cutoff, 61 barriers moved by 0.10 eV (root mean square; 12% of their mean), and most where the defect rearranges the film widely. Nine more had saddles whose filled level lay over r²SCAN's conduction edge or within 0.3 eV of it, and at least four of those ionised. Even with their electrons kept at the defect, the nine fell by 25% on average (17% in HSE06 at those structures), and two by over 75%.", "lab_check": "Nothing that this method gives for defects in this film has been checked against measurements. Against six measured amorphous oxides with Sn or Mg, HSE06's gaps were on average 31% too narrow, and HISS's and DD-PBE0's 12 and 15% off (root mean squares). What follows is of the same method in oxides of In, Ga and Zn alone. We found no measured barrier or rate that is known to be this defect's, so these values are unchecked. Models of films' anneals and transistors' drift that were built on like calculations have missed their tests against measurements.", "cell": {"atoms": "Sn31 Zn31 O93", "side_Å": 12.45, "film's_density_g/cm³": 6.2}, "site": "cell 3, site 106 (Sn2Zn), an O that was chosen at random, apart from its cell's others", "charges": [{"charge": "+1", "start": {"vacant_O_site_in_the_perfect_film": {"its_metals_(and_how_many_O_each_has)": "Zn at 1.88 Å (4 O), Sn at 2.00 Å (5 O), Sn at 2.03 Å (6 O)", "Bader_charge_e": -1.29, "electron's_potential_energy_over_the_mean_at_O_eV": -0.54}, "hydrogen_is": "H on metal", "hydrogen": [{"nearest_O_Å": 2.31, "its_metals": "Sn at 1.76 Å (5 O), Sn at 2.19 Å (5 O)", "Bader_charge_e": -0.42}]}, "search": "36 relaxations at neighbouring places, 28 NEBs and 35 saddles", "hops": [{"hop": "from H on metal to a hydroxyl", "saddles_on_the_way": 2, "H_moves_Å": [2.3], "film's_change": {"furthest_move": "Zn by 0.91 Å", "move_over_0.5_Å": "1 Zn", "bonds_broken": "1 Zn–O", "bonds_made": "2 Zn–O"}, "saddle": {"its_unstable_mode_moves_most": "H", "hydrogen": [{"nearest_O_Å": 1.498, "its_metals": "Sn at 1.89 Å (5 O)", "Bader_charge_e": 0.0}], "atoms_within_3.5_Å_of_the_moving_H_xyz": "H 0.00 0.00 0.00; O 1.06 -0.07 -1.06; Sn -1.82 0.49 -0.04; O -0.59 2.32 -0.38; O -1.72 -0.95 -1.67; Zn -0.02 -0.50 -2.60; Zn 2.36 -1.29 -0.18; Zn -0.42 0.90 2.64; Sn -0.10 -2.44 1.49; O 0.11 -0.88 2.80; O 0.12 -2.90 -0.50; Zn 1.15 2.91 0.24; O -2.10 1.58 1.91; O 1.92 -2.32 1.40; O -2.04 -2.48 0.91; Sn 2.65 0.94 -1.96", "imaginary_wavenumber_cm⁻¹": 1170}, "end": {"hydrogen_is": "a hydroxyl", "hydrogen": [{"nearest_O_Å": 1.01, "next_O_Å": 1.65, "between_those_O_Å": 2.65, "nearest_O's_metals": "Zn at 1.96 Å (5 O), Zn at 2.10 Å (4 O), Sn at 2.13 Å (6 O)", "Bader_charge_e": 0.63}], "trapped_electrons": {"of_the_highest_filled_level": "Sn with 5 O has 26% (and gains 0.96 e)"}}, "end_over_the_start_eV": {"r²SCAN": -0.52, "HSE06": -0.56, "DD-PBE0": -0.53, "HISS": -0.32, "HSE06, relaxed": -0.57}, "barrier_eV": {"r²SCAN": 0.72, "HSE06": 0.79, "DD-PBE0": 0.82, "HISS": 1.05, "HSE06, relaxed": 0.79}, "barrier's_range_across_methods": {"eV": 0.33, "percent_of_their_mean": 39}, "zero-point_change_eV": -0.1, "rates": {"100 °C": {"prefactor_THz": 500.0, "log10_of_the_rate_per_second": {"r²SCAN": 4.9, "HSE06": 4.0, "DD-PBE0": 3.6, "HISS": 0.5, "HSE06, relaxed": 4.1}, "range_in_decades": 4.4, "H's_rate_over_D's": 3.3}, "250 °C": {"prefactor_THz": 170.0, "log10_of_the_rate_per_second": {"r²SCAN": 7.3, "HSE06": 6.6, "DD-PBE0": 6.3, "HISS": 4.1, "HSE06, relaxed": 6.6}, "range_in_decades": 3.2, "H's_rate_over_D's": 2.1}, "400 °C": {"prefactor_THz": 110.0, "log10_of_the_rate_per_second": {"r²SCAN": 8.6, "HSE06": 8.1, "DD-PBE0": 7.9, "HISS": 6.2, "HSE06, relaxed": 8.1}, "range_in_decades": 2.4, "H's_rate_over_D's": 1.8}}}, {"hop": "from H on metal to a hydroxyl", "saddles_on_the_way": 1, "H_moves_Å": [2.66], "film's_change": {"furthest_move": "Zn by 0.76 Å", "move_over_0.5_Å": "1 Zn", "bonds_broken": "1 Zn–O", "bonds_made": "1 Zn–O"}, "saddle": {"its_unstable_mode_moves_most": "H", "hydrogen": [{"nearest_O_Å": 1.447, "next_O_Å": 2.54, "between_those_O_Å": 3.32, "nearest_O's_metals": "Sn at 2.06 Å (5 O), Sn at 2.14 Å (6 O), Zn at 2.25 Å (5 O)", "its_metals": "Sn at 1.85 Å (5 O), Sn at 2.33 Å (5 O)", "Bader_charge_e": 0.02}], "atoms_within_3.5_Å_of_the_moving_H_xyz": "H 0.00 0.00 0.00; O -0.25 -1.42 0.08; Sn -0.11 1.61 -0.90; Sn 1.74 -1.42 0.62; O -2.18 1.22 -0.49; O 0.05 0.10 -2.57; O 1.92 0.20 1.89; Sn -0.17 -1.88 -2.01; O 1.87 -1.71 -1.46; O -0.36 2.70 1.07; Zn 1.26 1.94 1.84; Zn -2.28 -2.37 0.33; O -2.19 -1.87 -1.85", "imaginary_wavenumber_cm⁻¹": 1029}, "end": {"hydrogen_is": "a hydroxyl", "hydrogen": [{"nearest_O_Å": 0.982, "next_O_Å": 1.97, "between_those_O_Å": 2.89, "nearest_O's_metals": "Zn at 2.21 Å (5 O), Sn at 2.22 Å (6 O), Sn at 2.29 Å (5 O)", "Bader_charge_e": 0.6}], "trapped_electrons": {"of_the_highest_filled_level": "Sn with 5 O has 18% (and gains 0.75 e), Sn with 5 O has 11% (and gains 0.39 e)", "closest_of_those_metals": "Sn–Sn at 3.10 Å, against 3.63 in the perfect film"}}, "end_over_the_start_eV": {"r²SCAN": -0.35, "HSE06": -0.38, "DD-PBE0": -0.36, "HISS": -0.15, "HSE06, relaxed": -0.38}, "barrier_eV": {"r²SCAN": 0.92, "HSE06": 0.98, "DD-PBE0": 1.01, "HISS": 1.21, "HSE06, relaxed": 0.98}, "barrier's_range_across_methods": {"eV": 0.29, "percent_of_their_mean": 28}, "zero-point_change_eV": -0.08, "rates": {"100 °C": {"prefactor_THz": 280.0, "log10_of_the_rate_per_second": {"r²SCAN": 2.0, "HSE06": 1.1, "DD-PBE0": 0.8, "HISS": -1.9, "HSE06, relaxed": 1.2}, "range_in_decades": 3.9, "H's_rate_over_D's": 2.6}, "250 °C": {"prefactor_THz": 130.0, "log10_of_the_rate_per_second": {"r²SCAN": 5.2, "HSE06": 4.6, "DD-PBE0": 4.4, "HISS": 2.5, "HSE06, relaxed": 4.7}, "range_in_decades": 2.8, "H's_rate_over_D's": 1.9}, "400 °C": {"prefactor_THz": 93.0, "log10_of_the_rate_per_second": {"r²SCAN": 7.1, "HSE06": 6.6, "DD-PBE0": 6.4, "HISS": 4.9, "HSE06, relaxed": 6.6}, "range_in_decades": 2.2, "H's_rate_over_D's": 1.7}}}, {"hop": "H moves among the metals", "saddles_on_the_way": 2, "H_moves_Å": [2.76], "film's_change": {"furthest_move": "Zn by 0.94 Å", "move_over_0.5_Å": "3 Zn", "bonds_broken": "2 Zn–O", "bonds_made": "3 Zn–O"}, "saddle": {"its_unstable_mode_moves_most": "H", "hydrogen": [{"nearest_O_Å": 2.258, "its_metals": "Zn at 1.66 Å (3 O), Zn at 2.08 Å (4 O)", "Bader_charge_e": -0.38}], "atoms_within_3.5_Å_of_the_moving_H_xyz": "H 0.00 0.00 0.00; Zn 1.20 0.86 0.76; Zn -1.41 1.22 0.93; O -0.07 2.22 -0.41; Sn 0.00 1.12 -2.15; O 0.10 -2.31 -1.08; O 2.40 -0.65 0.72; O -1.90 0.54 -1.68; O 0.46 -0.59 2.87; O -2.56 -0.19 1.61; Sn 2.05 -2.26 -0.54; O 0.44 -0.44 -3.32; O 1.85 2.16 1.95", "imaginary_wavenumber_cm⁻¹": 482}, "end": {"hydrogen_is": "H on metal", "hydrogen": [{"nearest_O_Å": 2.602, "its_metals": "Zn at 1.61 Å (3 O), Zn at 1.69 Å (3 O)", "Bader_charge_e": -0.39}]}, "end_over_the_start_eV": {"r²SCAN": 0.88, "HSE06": 0.94, "DD-PBE0": 0.95, "HISS": 1.04, "HSE06, relaxed": 0.93}, "barrier_eV": {"r²SCAN": 1.29, "HSE06": 1.37, "DD-PBE0": 1.38, "HISS": 1.55, "HSE06, relaxed": 1.35}, "barrier's_range_across_methods": {"eV": 0.26, "percent_of_their_mean": 19}, "zero-point_change_eV": -0.05, "rates": {"100 °C": {"prefactor_THz": 37.0, "log10_of_the_rate_per_second": {"r²SCAN": -3.8, "HSE06": -4.9, "DD-PBE0": -5.1, "HISS": -7.3, "HSE06, relaxed": -4.7}, "range_in_decades": 3.6, "H's_rate_over_D's": 1.7}, "250 °C": {"prefactor_THz": 27.0, "log10_of_the_rate_per_second": {"r²SCAN": 1.1, "HSE06": 0.3, "DD-PBE0": 0.1, "HISS": -1.5, "HSE06, relaxed": 0.4}, "range_in_decades": 2.5, "H's_rate_over_D's": 1.5}, "400 °C": {"prefactor_THz": 24.0, "log10_of_the_rate_per_second": {"r²SCAN": 3.8, "HSE06": 3.2, "DD-PBE0": 3.0, "HISS": 1.8, "HSE06, relaxed": 3.3}, "range_in_decades": 2.0, "H's_rate_over_D's": 1.4}}}]}], "note_on_the_runs": "A run of rough relaxations has up to four, with the time of all and the steps of the longest.", "run_times": ["rough r²SCAN relaxations of a search, in our DFT code, 9 runs (155 atoms): 350 to 1,441 s each on 4 vCPUs (AMD EPYC, Intel Xeon).", "rough r²SCAN bands, with their saddles and descents, in our DFT code, 28 runs (155 atoms): 468 to 5,203 s each on 4 vCPUs (AMD EPYC, Intel Xeon).", "r²SCAN saddle search and single point, in our DFT code, 3 runs (155 atoms): 269 to 593 s each on 8 vCPUs (Intel Xeon).", "single points in HSE06, DD-PBE0, HISS, with the search for lower states, in our DFT code, 6 runs (155 atoms): 36 to 69 s each on one H100.", "HSE06 saddle search and single point, in our DFT code, 3 runs (155 atoms): 29 to 32 s each on one H100.", "r²SCAN relaxation and single point, in our DFT code, 3 runs (155 atoms): 217 to 395 s each on 8 vCPUs (Intel Xeon).", "HSE06 relaxation and single point, in our DFT code, 3 runs (155 atoms): 20 to 24 s each on one H100.", "the whole cell's rough r²SCAN force constants, by finite differences, in our DFT code, 4 runs (155 atoms): 140 to 164 s each on one H100."]}